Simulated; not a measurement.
{"reaction": "RhCl3 + CH3C(O)OH → Rh(CH3C(O)O)Cl2 + HCl", "what": "Protolysis in the gas: the CH3C(O)O of CH3C(O)OH takes the place of Cl on Rh, and that leaves with its H.", "abbreviations": {"CH3C(O)O": "acetate"}, "about": "One reaction of two uncharged molecules in the gas. The first is a precursor for atomic layer or chemical vapour deposition, a fragment of one or the product of its earlier exchanges, and the other a co-reactant, etchant, by-product or radical that it may meet. Such reactions run where doses overlap, and are only analogues of those on a surface. The reaction was listed by rule, so the same pair may react faster in another way, and its molecules may never have been made. Each is taken as a monomer, though some, such as BH3 and many of Al's, dimerise. Formulas show which atoms are joined, and no multiple bonds.", "method": {"program": "PySCF 2.15.1, in Gaussian basis sets with density fitting. Elements beyond Kr have scalar-relativistic core potentials, and lighter ones no relativity.", "search": "The learned potential OrbMol-v2 searched each molecule's shapes, conformers and spins. It sought the path from random guesses with the bonds half made, and by drawing the free molecules together, and followed each saddle down on both sides. Isomers of one complex are taken to interconvert freely.", "structures": "The lowest few forms of each molecule and the lowest path's saddles were relaxed in ωB97X-D3(BJ), in def2-TZVP with def2-SVP on C and H. So were that path's intermediates, and the reactants' complex and the deepest one where the potential binds them by over 34 kJ/mol, in one whole spin. That functional also gave the harmonic vibrations (by finite differences), the dipoles, the Mayer bond orders and the Hirshfeld charges, whose free atoms are spherical, spin-restricted Hartree–Fock ones.", "energies": "Single points on those structures in def2-TZVPD, with no counterpoise correction. ωB97M-V is the main method, and each molecule has the spin that is lowest in it. Open shells are unrestricted, and so is a singlet saddle, pair's complex or molecule with a partly filled d shell, where ωB97X-D3(BJ) finds that lower. Those states were tested for stability only in that functional, from which the others start. The d⁰ molecules of Cr, Ru and Os were tested too, unless a doubt says otherwise, but are taken as open shells only where all four functionals prefer that by 8 kJ/mol or more, since exact exchange favours it. Other singlet molecules are restricted and untested. r²SCAN has no exact exchange, and usually puts barriers too low. Spin–orbit coupling is left out, but for the levels of free O, OH and halogen atoms, which are from separate first-order PBE0 runs in our DFT code.", "CCSD(T)": "On restricted Hartree–Fock orbitals with a frozen core, in def2-TZVPP, plus MP2's change on going to def2-QZVPP. It isn't extrapolated to a complete basis. Transition metals' outer s and p shells, and the d shells of Ga to Br and In to I, are correlated in these valence bases with no counterpoise correction, which overbinds their saddles and complexes (by up to 26 kJ/mol, or 39%, in a few tests in MP2).", "thermal_terms": "Ideal gases at 1 bar, of rigid rotors with unscaled harmonic vibrations, each in one conformer. The entropy of modes under about 100 cm⁻¹ is damped by Grimme's formula. All the methods share these terms.", "rates": "Transition-state theory from the free reactants over each saddle, with Eckart's tunnelling. That is in series with their meeting, as hard spheres 5 Å across, and with the products' parting, by detailed balance with such a meeting (or for a single product, with its falling apart at kT/h). They're forward rates, in the limit of high pressure, with any complex in a steady state. An error of 10 kJ/mol changes one eightfold at 300 °C. The shared entropies' error can be tenfold too, and isn't in the spread."}, "known_errors": ["Against measurements on small molecules, ωB97M-V missed three of our five marks. Its reaction enthalpies are off by 7 kJ/mol on average (8%) in 27 cases with no transition metal, which passed, and by 20 (24%) in 14 with one, which missed. Its 16 rates of abstraction are off threefold on average, which passed. Its 12 other rates are off twentyfold, and their changes between like cases by 106%, which missed. The worst are its only two of transition metals: Ti(NMe2)4 with NH3 is ten million times too slow, for no known reason, and Fe(CO)4 with H2, which changes spin, 20,000 times too fast. Its 20 activation energies are off by 7 kJ/mol (42%), which missed. In that order CCSD(T), which lacks that Ti case, is off by 6%, 16%, elevenfold, eightfold and 21%. Four more cases have no calculated rate. Nearly all the rates are of silanes and germanes, and none is of Mo, W, Ru, Rh or Ir, nor of an exchange between centres, a silylation, an addition to an oxo or a transfer of O.", "In 47 random cases with a rate, most of them small, a separate search from other random starts gave one over ten times higher in 1 (2%), by 300,000 times, and over ten times lower in 2.", "DFT refines only the potential's lowest saddle for a stage, unless that fails. "], "molecules": {"RhCl3": {"spin": "singlet", "other_spins_over_it_kJ_mol": {"triplet": {"ωB97M-V": 8.6, "PW6B95-D3(BJ)": -3.1, "PBE0-D3(BJ)": -10.5, "r²SCAN-D4": -22.6}, "quintet": {"ωB97M-V": 30.4, "PW6B95-D3(BJ)": 22.2, "PBE0-D3(BJ)": 11.1, "r²SCAN-D4": -10.9}}, "reacting_bonds": ["Rh–Cl 2.16 Å, order 1.09"], "charges_e": ["Rh +0.47"], "dipole_D": 2.44, "symmetry_number": 3}, "CH3C(O)OH": {"spin": "singlet", "reacting_bonds": ["H–O 0.97 Å, order 0.95"], "dipole_D": 1.77, "symmetry_number": 1}, "Rh(CH3C(O)O)Cl2": {"spin": "triplet", "other_spins_over_it_kJ_mol": {"singlet": {"ωB97M-V": 7.2, "PW6B95-D3(BJ)": 17.0, "PBE0-D3(BJ)": 26.8, "r²SCAN-D4": 41.3}}, "reacting_bonds": ["Rh–O 2.06 Å, order 0.52; summed over that group's 2 donor atoms, 1.04"], "charges_e": ["Rh +0.54"], "dipole_D": 4.73, "symmetry_number": 2}, "HCl": {"spin": "singlet", "reacting_bonds": ["H–Cl 1.28 Å, order 0.99"], "dipole_D": 1.26, "symmetry_number": 1}}, "reaction_enthalpy_at_298_K_kJ_mol": {"ωB97M-V": -26.5, "PW6B95-D3(BJ)": -29.3, "PBE0-D3(BJ)": -34.8, "r²SCAN-D4": -59.9, "CCSD(T)": -34.7, "range": "33.4 kJ/mol, 90% of their mean size", "signs": "agree"}, "of_which_zero_point_kJ_mol": -12.5, "reaction_entropy_at_298_K_J_mol_K": -15.9, "ωB97M-V_reaction_free_energy_at_1_bar_kJ_mol": {"100 °C": -20.4, "200 °C": -18.7, "300 °C": -17.2, "400 °C": -15.8}, "paths": [{"whole_spin": "singlet", "tries": 192, "path": "The lowest found. A lower one may exist.", "stages": [{"saddle_between": "the reactants' complex and the products' complex, by descents in DFT", "imaginary_mode_cm-1": "366i", "enthalpy_over_the_free_reactants_at_298_K_kJ_mol": {"ωB97M-V": -37.8, "PW6B95-D3(BJ)": -29.1, "PBE0-D3(BJ)": -35.8, "r²SCAN-D4": -49.3, "CCSD(T)": -32.7, "range": "20.2 kJ/mol, 55% of their mean size", "signs": "agree"}, "of_which_zero_point_kJ_mol": -9.2, "entropy_at_298_K_J_mol_K": -180.8, "parting": ["Rh–Cl 2.45 Å, order 0.50", "H–O 1.42 Å, order 0.22"], "forming": ["Rh–O 1.94 Å, order 0.68; summed over that group's 2 donor atoms, 0.85", "H–Cl 1.42 Å, order 0.69"], "charge_on_the_first_reactants_atoms_e": -0.04, "structure_Å": "Rh 0.00 0.00 0.00; Cl 1.77 1.55 -0.70; Cl -1.29 -1.75 0.41; Cl -1.65 1.43 0.00; C 2.37 -0.73 3.21; H 3.44 -0.49 3.21; H 1.84 -0.19 4.01; H 2.26 -1.81 3.38; C 1.78 -0.43 1.87; O 0.62 0.12 1.84; O 2.38 -0.71 0.80; H 2.34 0.44 -0.04"}], "lowest_complexes_found": [{"what": "the reactants' complex", "enthalpy_over_the_free_reactants_at_298_K_kJ_mol": {"ωB97M-V": -124.3, "PW6B95-D3(BJ)": -114.1, "PBE0-D3(BJ)": -118.0, "r²SCAN-D4": -120.5, "range": "10.2 kJ/mol, 9% of their mean size", "signs": "agree"}, "entropy_at_298_K_J_mol_K": -170.8, "parting": ["Rh–Cl 2.21 Å, order 0.97", "H–O 0.99 Å, order 0.87"], "forming": ["Rh–O 2.10 Å, order 0.33", "H–Cl 2.11 Å, order 0.14"], "charge_on_the_first_reactants_atoms_e": -0.15}]}, {"whole_spin": "triplet", "tries": 240, "path": "The lowest found. A lower one may exist.", "stages": [{"saddle_between": "the reactants' complex and the products' complex, by descents in DFT", "imaginary_mode_cm-1": "595i", "enthalpy_over_the_free_reactants_at_298_K_kJ_mol": {"ωB97M-V": -23.8, "PW6B95-D3(BJ)": -23.0, "PBE0-D3(BJ)": -34.1, "r²SCAN-D4": -57.1, "CCSD(T)": -23.3, "range": "34.1 kJ/mol, 106% of their mean size", "signs": "agree"}, "of_which_zero_point_kJ_mol": -11.3, "entropy_at_298_K_J_mol_K": -164.9, "parting": ["Rh–Cl 2.43 Å, order 0.53", "H–O 1.43 Å, order 0.21"], "forming": ["Rh–O 2.18 Å, order 0.39; summed over that group's 2 donor atoms, 0.78", "H–Cl 1.42 Å, order 0.69"], "charge_on_the_first_reactants_atoms_e": 0.03, "spin_on_them": 1.85, "structure_Å": "Rh 0.00 0.00 0.00; Cl 1.46 -1.52 0.62; Cl -1.58 1.80 0.44; Cl -1.30 -1.37 -1.14; C 2.80 2.99 0.19; H 3.19 3.29 -0.79; H 2.39 3.85 0.73; H 3.61 2.56 0.80; C 1.73 1.95 0.02; O 1.47 1.40 -1.05; O 1.05 1.58 1.08; H -0.30 2.06 0.98"}]}], "rates": {"whole_spin": "singlet", "°C": [100, 200, 300, 400], "log10_rate_constant_cm3_per_molecule_and_s": {"ωB97M-V": [-10.6, -11.5, -12.1, -12.5], "PW6B95-D3(BJ)": [-11.8, -12.5, -12.9, -13.1], "PBE0-D3(BJ)": [-10.9, -11.8, -12.3, -12.6], "r²SCAN-D4": [-9.6, -10.3, -11.1, -11.6], "CCSD(T)": [-11.3, -12.1, -12.6, -12.9], "range": [2.2, 2.2, 1.8, 1.5]}, "ωB97M-V_log10_chance_per_collision": [-1.1, -2.1, -2.7, -3.1], "ωB97M-V_limited_at_300_°C_by": "a saddle", "ωB97M-V_tunnelling_factor_at_the_highest_saddle": [1.0, 1.0, 1.0, 1.0]}, "doubts": ["Some of these results are doubtful; see the notes after them."], "notes_on_the_results": {"doubts": ["RhCl3 is lower as a triplet in PW6B95-D3(BJ) (3 kJ/mol) and PBE0-D3(BJ) (10 kJ/mol) and r²SCAN-D4 (23 kJ/mol), but every method's values are for the singlet.", "RhCl3 is lower as a quintet in r²SCAN-D4 (11 kJ/mol), but every method's values are for the singlet.", "CCSD(T) is unsure for Rh(CH3C(O)O)Cl2, whose T1 diagnostic is 0.052.", "The rate is the singlet path's, which the products in their lowest spins can reach only by a change of spin. That crossing wasn't calculated, and can make it far slower, unless they can first form in that spin at little cost.", "Its highest saddle lies below the free reactants in electronic energy, where transition-state theory overstates the rate. No barrier was sought on the way into the complex before it."]}, "run_times": ["search over shapes, conformers and spins, with the learned potential OrbMol-v2, 4 runs (2 to 10 atoms): 10 to 76 s each on 4 vCPUs (AMD EPYC).", "ωB97X-D3(BJ) relaxations and vibrations, and single points in four functionals, in PySCF (4 atoms): 2,170 s on 16 vCPUs (AMD EPYC).", "ωB97X-D3(BJ) relaxations and vibrations, and single points in four functionals, in PySCF, 2 runs (2 to 8 atoms): 8 to 142 s each on 4 vCPUs (AMD EPYC).", "ωB97X-D3(BJ) relaxations and vibrations, and single points in four functionals, in PySCF (10 atoms): 4,773 s on 8 vCPUs (AMD EPYC).", "search for a reaction's path, with the learned potential OrbMol-v2, 4 runs (12 atoms): 254 to 694 s each on 16 vCPUs (AMD EPYC, Intel Xeon).", "ωB97X-D3(BJ) saddle search and vibrations, and single points in four functionals, in PySCF, 2 runs (12 atoms): 2,358 to 6,016 s each on 8 vCPUs (AMD EPYC, Intel Xeon).", "ωB97X-D3(BJ) relaxation of a complex, its vibrations, and single points in four functionals, in PySCF (12 atoms): 872 s on 8 vCPUs (AMD EPYC).", "CCSD(T) in a triple-zeta basis, and MP2 in that and a quadruple-zeta one, in PySCF, 3 runs (10 to 12 atoms): 3,905 to 23,271 s each on 32 vCPUs (AMD EPYC, Intel Xeon).", "CCSD(T) in a triple-zeta basis, and MP2 in that and a quadruple-zeta one, in PySCF, 2 runs (4 to 8 atoms): 94 to 411 s each on 8 vCPUs (AMD EPYC).", "CCSD(T) in a triple-zeta basis, and MP2 in that and a quadruple-zeta one, in PySCF (2 atoms): 4 s on 4 vCPUs (AMD EPYC)."]}